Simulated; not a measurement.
{"series": "Adsorption of HfCl4 on amorphous Al₂O₃, beyond DFT", "what_changes": "how the surface is ended", "about": "These values are gathered from the members' own records, and the series may have further members that aren't given here. A pair of members is compared in the methods that have both. The methods disagree on it if two put it in opposite orders, each by more than any stated margin, and it's otherwise too close to tell if one is within that margin. Signs are counted likewise. A percentage is null where the mean size is within the margin. Agreement between methods doesn't show that they're right.", "quantities": [{"quantity": "adsorption energy, in eV", "methods_and_checks": ["Plane-wave PAW DFT, with one adsorbate in a periodic slab's cell. A learned potential proposed the poses, r²SCAN+rVV10 relaxed the best, and the other functionals took its lowest structure, which they relaxed again on metals and left as it was elsewhere, so another form may be lower in them. Each value is for the lowest structure found in which the adsorbate stays whole, counted from the clean slab and the free adsorbate, and is negative for binding. A member that reacted in every start, or in effect in its lowest structure, is missing. Reactions weren't searched for and no barrier was calculated, so a member with no remark on a lower product may be only metastable too. Members can also differ in their cell, as each one's coverage shows, and unlike surfaces in their slab's thickness and in how fully they're ended. The methods beyond DFT are single points on r²SCAN+rVV10's structures. The RPA takes the whole slab and PBEsol's orbitals, and rSE adds renormalised single excitations. A CCSD(T)-corrected value is RPA+rSE's on the slab, or failing that r²SCAN+rVV10's, plus CCSD(T)'s difference from it on a capped cluster."], "members": [{"member": "amorphous Al₂O₃ with 7.2 F per nm²", "note": "0.9 per nm²; Hf bonded to the surface's O at 1.87 Å, with 3 Al–O and 1 Al–F bonds of the slab opened, reaching below the outermost atoms, in effect an addition, in which the metal has largely pulled an O out of the surface; counted from a metastable form of the clean slab; the search also met a lower product of a reaction, at -1.91 eV in r²SCAN+rVV10; in r²SCAN+rVV10 its class is unchecked against measurements; in RPA+rSE its class is unchecked against measurements", "RPA+rSE": -1.68, "RPA": -1.5, "r²SCAN+rVV10": -1.78, "rev-vdW-DF2": -1.44, "RPBE-D3": -1.28, "HSE06-D3": -1.99, "ωB97M-V": -1.82}, {"member": "amorphous Al₂O₃ with 7.2 OH per nm²", "note": "0.9 per nm²; Hf bonded to the surface's O at 2.19 Å, hydrogen-bonded, with 1 O–H bond of the slab opened; counted from a metastable form of the clean slab; in r²SCAN+rVV10 its class is unchecked against measurements; in RPA+rSE its class is unchecked against measurements", "RPA+rSE": -2.69, "RPA": -2.3, "r²SCAN+rVV10": -2.61, "rev-vdW-DF2": -2.15, "RPBE-D3": -1.84, "HSE06-D3": -2.77, "ωB97M-V": -2.84}], "agreement": {"margin": 0.05, "all methods": {"on_each_member's_sign": {"agree": 2, "disagree": 0}, "on_each_pair's_order": {"agree": 1, "disagree": 0}}, "RPA against RPA+rSE": {"on_each_member's_sign": {"agree": 2, "disagree": 0}, "on_each_pair's_order": {"agree": 1, "disagree": 0}, "mean_difference": 0.285, "mean_absolute_difference_as_percent_of_the_mean_size": 13.0, "mean_absolute_difference_in_changes_between_members_as_percent_of_their_mean_size": 20.8}, "r²SCAN+rVV10 against RPA+rSE": {"on_each_member's_sign": {"agree": 2, "disagree": 0}, "on_each_pair's_order": {"agree": 1, "disagree": 0}, "mean_difference": -0.01, "mean_absolute_difference_as_percent_of_the_mean_size": 4.1, "mean_absolute_difference_in_changes_between_members_as_percent_of_their_mean_size": 17.8}, "rev-vdW-DF2 against RPA+rSE": {"on_each_member's_sign": {"agree": 2, "disagree": 0}, "on_each_pair's_order": {"agree": 1, "disagree": 0}, "mean_difference": 0.39, "mean_absolute_difference_as_percent_of_the_mean_size": 17.8, "mean_absolute_difference_in_changes_between_members_as_percent_of_their_mean_size": 29.7}, "RPBE-D3 against RPA+rSE": {"on_each_member's_sign": {"agree": 2, "disagree": 0}, "on_each_pair's_order": {"agree": 1, "disagree": 0}, "mean_difference": 0.625, "mean_absolute_difference_as_percent_of_the_mean_size": 28.6, "mean_absolute_difference_in_changes_between_members_as_percent_of_their_mean_size": 44.6}, "HSE06-D3 against RPA+rSE": {"on_each_member's_sign": {"agree": 2, "disagree": 0}, "on_each_pair's_order": {"agree": 1, "disagree": 0}, "mean_difference": -0.195, "mean_absolute_difference_as_percent_of_the_mean_size": 8.9, "mean_absolute_difference_in_changes_between_members_as_percent_of_their_mean_size": 22.8}, "ωB97M-V against RPA+rSE": {"on_each_member's_sign": {"agree": 2, "disagree": 0}, "on_each_pair's_order": {"agree": 1, "disagree": 0}, "mean_difference": -0.145, "mean_absolute_difference_as_percent_of_the_mean_size": 6.6, "mean_absolute_difference_in_changes_between_members_as_percent_of_their_mean_size": 1.0}}}]}